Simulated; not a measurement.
{"series": "Ordered monolayers: R = ethyl; bare Au(111); 4.58 molecules per nm²", "what_changes": "the head", "about": "These values are gathered from the members' own records, and the series may have further members that aren't given here. A pair of members is compared in the methods that have both. The methods disagree on it if two put it in opposite orders, each by more than any stated margin, and it's otherwise too close to tell if one is within that margin. Signs are counted likewise. A percentage is null where the mean size is within the margin. Agreement between methods doesn't show that they're right.", "quantities": [{"quantity": "the energy of the equation, per molecule, in eV", "methods_and_checks": ["Plane-wave PAW DFT in VASP 6.6.1, at 0 K with no vibrations. rev-vdW-DF2 relaxed the structures, and r²SCAN+rVV10, optB88-vdW and BEEF-vdW are single points on those. These calculations missed our marks against measured monolayers, as their changes of work function are off by 69 to 87%, mostly too negative, and their energies are unchecked. A second, harder search of 55 random layers found a packing over 0.1 eV lower for 3 of them, by up to 0.3 eV (16%). It moved their changes of work function, which depend strongly on the packing, by about 0.14 eV (12%) on average, and by up to 1.6 eV."], "members": [{"member": "R–COOH → RCOO* + ½ H₂", "rev-vdW-DF2": 0.07, "r²SCAN+rVV10": 0.0, "optB88-vdW": -0.08, "BEEF-vdW": 0.36}, {"member": "R–PO(OH)₂ → RPO₃H* + ½ H₂", "rev-vdW-DF2": -0.53, "r²SCAN+rVV10": -0.69, "optB88-vdW": -0.72, "BEEF-vdW": -0.05}, {"member": "R–SH → RS* + ½ H₂", "rev-vdW-DF2": -0.68, "r²SCAN+rVV10": -0.74, "optB88-vdW": -0.7, "BEEF-vdW": -0.2}], "agreement": {"margin": 0.1, "all methods": {"on_each_member's_sign": {"agree": 1, "disagree": 0, "too_close_to_tell": 2}, "on_each_pair's_order": {"agree": 2, "disagree": 0, "too_close_to_tell": 1}}, "r²SCAN+rVV10 against rev-vdW-DF2": {"on_each_member's_sign": {"agree": 2, "disagree": 0, "too_close_to_tell": 1}, "on_each_pair's_order": {"agree": 2, "disagree": 0, "too_close_to_tell": 1}, "mean_difference": -0.0967, "mean_absolute_difference_as_percent_of_the_mean_size": 22.7, "mean_absolute_difference_in_changes_between_members_as_percent_of_their_mean_size": 13.3}, "optB88-vdW against rev-vdW-DF2": {"on_each_member's_sign": {"agree": 2, "disagree": 0, "too_close_to_tell": 1}, "on_each_pair's_order": {"agree": 2, "disagree": 0, "too_close_to_tell": 1}, "mean_difference": -0.12, "mean_absolute_difference_as_percent_of_the_mean_size": 28.1, "mean_absolute_difference_in_changes_between_members_as_percent_of_their_mean_size": 22.7}, "BEEF-vdW against rev-vdW-DF2": {"on_each_member's_sign": {"agree": 1, "disagree": 0, "too_close_to_tell": 2}, "on_each_pair's_order": {"agree": 3, "disagree": 0}, "mean_difference": 0.417, "mean_absolute_difference_as_percent_of_the_mean_size": 97.7, "mean_absolute_difference_in_changes_between_members_as_percent_of_their_mean_size": 25.3}}}, {"quantity": "the change of work function, in eV", "methods_and_checks": ["Plane-wave PAW DFT in VASP 6.6.1, at 0 K with no vibrations. rev-vdW-DF2 relaxed the structures, and r²SCAN+rVV10, optB88-vdW and BEEF-vdW are single points on those. These calculations missed our marks against measured monolayers, as their changes of work function are off by 69 to 87%, mostly too negative, and their energies are unchecked. A second, harder search of 55 random layers found a packing over 0.1 eV lower for 3 of them, by up to 0.3 eV (16%). It moved their changes of work function, which depend strongly on the packing, by about 0.14 eV (12%) on average, and by up to 1.6 eV."], "members": [{"member": "R–COOH → RCOO* + ½ H₂", "rev-vdW-DF2": -0.9, "r²SCAN+rVV10": -0.76, "optB88-vdW": -0.83, "BEEF-vdW": -0.63}, {"member": "R–PO(OH)₂ → RPO₃H* + ½ H₂", "rev-vdW-DF2": -1.21, "r²SCAN+rVV10": -1.05, "optB88-vdW": -1.15, "BEEF-vdW": -0.95}, {"member": "R–SH → RS* + ½ H₂", "rev-vdW-DF2": -1.48, "r²SCAN+rVV10": -1.4, "optB88-vdW": -1.44, "BEEF-vdW": -1.25}], "agreement": {"margin": 0.3, "all methods": {"on_each_member's_sign": {"agree": 3, "disagree": 0}, "on_each_pair's_order": {"agree": 1, "disagree": 0, "too_close_to_tell": 2}}, "r²SCAN+rVV10 against rev-vdW-DF2": {"on_each_member's_sign": {"agree": 3, "disagree": 0}, "on_each_pair's_order": {"agree": 1, "disagree": 0, "too_close_to_tell": 2}, "mean_difference": 0.127, "mean_absolute_difference_as_percent_of_the_mean_size": 10.6, "mean_absolute_difference_in_changes_between_members_as_percent_of_their_mean_size": 13.8}, "optB88-vdW against rev-vdW-DF2": {"on_each_member's_sign": {"agree": 3, "disagree": 0}, "on_each_pair's_order": {"agree": 2, "disagree": 0, "too_close_to_tell": 1}, "mean_difference": 0.0567, "mean_absolute_difference_as_percent_of_the_mean_size": 4.7, "mean_absolute_difference_in_changes_between_members_as_percent_of_their_mean_size": 5.2}, "BEEF-vdW against rev-vdW-DF2": {"on_each_member's_sign": {"agree": 3, "disagree": 0}, "on_each_pair's_order": {"agree": 2, "disagree": 0, "too_close_to_tell": 1}, "mean_difference": 0.253, "mean_absolute_difference_as_percent_of_the_mean_size": 21.2, "mean_absolute_difference_in_changes_between_members_as_percent_of_their_mean_size": 6.9}}}]}